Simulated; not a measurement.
{"series": "Wet etching by water, helped by ethylenediamine, with 3 further water molecules: Si–NHSiH₃, with OH or F on the centre", "what_changes": "the number of F groups on the centre", "about": "These values are gathered from the members' own records, and the series may have further members that aren't given here. A pair of members is compared in the methods that have both. The methods disagree on it if two put it in opposite orders, each by more than any stated margin, and it's otherwise too close to tell if one is within that margin. Signs are counted likewise. A percentage is null where the mean size is within the margin. Agreement between methods doesn't show that they're right.", "quantities": [{"quantity": "the free-energy barrier at 25 °C, in kJ/mol, as the largest rise from the separate reactants, their complex or an intermediate", "methods_and_checks": ["Each cluster is a free molecule, whose name gives the bond that breaks after a dash, or as atoms 1 and 2 of its SMILES, and one step's rate isn't a film's etch rate. The functionals' values are def2-TZVPD single points by PySCF 2.15.1, in SMD water unless another continuum is named, on B3LYP-D4's structures, which a learned potential proposed, and with B3LYP-D4's vibrations. Any CCSD(T) is Psi4 1.11's DLPNO, with MP2's correction to the basis limit and ωB97M-V's solvation. The separate reactants are the cluster alone, and the etchant with its waters, each at 1 mol/L but for water, which is pure. Every method's barrier is along the path whose top is the lowest found by ωB97M-V, though it may start from a minimum beside that path, and every method's highest free energy is on that same path, which needn't be the lowest by the other methods. These calculations missed their check against measurements. ωB97M-V's barriers are 13 kJ/mol (17%) off on average for molecules in water, and order 49 of 53 clearly different pairs rightly, but its differences are about as far off as the measured ones are large. Against films' etch rates it's 27 kJ/mol (30%) off for Si, Ge and their compounds, and 44 (54%) too low for metals' oxides. It orders only 24 of 35 clear pairs of films rightly, and wrongly makes nitride faster than silica in dilute HF, and Ge slower than Si in H₂O₂.", "Water's own path also runs in such a bath, so a barrier above water's doesn't mean that this etchant slows the step."], "members": [{"member": "Si(OH)₃–NHSiH₃", "note": "Associative.", "ωB97M-V": 68.1, "PBE0-D3(BJ)": 63.1, "r²SCAN-D4": 59.0, "LC-ωPBE-D3(BJ)": 62.8, "ωB97M-V in C-PCM": 67.1}, {"member": "SiF₃–NHSiH₃", "note": "Associative. Its record lists a doubt.", "ωB97M-V": 49.2, "PBE0-D3(BJ)": 40.3, "r²SCAN-D4": 41.3, "LC-ωPBE-D3(BJ)": 47.0, "ωB97M-V in C-PCM": 43.0}], "agreement": {"margin": 4.0, "all methods": {"on_each_member's_sign": {"agree": 2, "disagree": 0}, "on_each_pair's_order": {"agree": 1, "disagree": 0}}, "PBE0-D3(BJ) against ωB97M-V": {"on_each_member's_sign": {"agree": 2, "disagree": 0}, "on_each_pair's_order": {"agree": 1, "disagree": 0}, "mean_difference": -6.95, "mean_absolute_difference_as_percent_of_the_mean_size": 11.8, "mean_absolute_difference_in_changes_between_members_as_percent_of_their_mean_size": 20.6}, "r²SCAN-D4 against ωB97M-V": {"on_each_member's_sign": {"agree": 2, "disagree": 0}, "on_each_pair's_order": {"agree": 1, "disagree": 0}, "mean_difference": -8.5, "mean_absolute_difference_as_percent_of_the_mean_size": 14.5, "mean_absolute_difference_in_changes_between_members_as_percent_of_their_mean_size": 6.3}, "LC-ωPBE-D3(BJ) against ωB97M-V": {"on_each_member's_sign": {"agree": 2, "disagree": 0}, "on_each_pair's_order": {"agree": 1, "disagree": 0}, "mean_difference": -3.75, "mean_absolute_difference_as_percent_of_the_mean_size": 6.4, "mean_absolute_difference_in_changes_between_members_as_percent_of_their_mean_size": 16.4}, "ωB97M-V in C-PCM against ωB97M-V": {"on_each_member's_sign": {"agree": 2, "disagree": 0}, "on_each_pair's_order": {"agree": 1, "disagree": 0}, "mean_difference": -3.6, "mean_absolute_difference_as_percent_of_the_mean_size": 6.1, "mean_absolute_difference_in_changes_between_members_as_percent_of_their_mean_size": 27.5}}}, {"quantity": "the path's highest free energy above the separate reactants at 25 °C, in kJ/mol", "methods_and_checks": ["Each cluster is a free molecule, whose name gives the bond that breaks after a dash, or as atoms 1 and 2 of its SMILES, and one step's rate isn't a film's etch rate. The functionals' values are def2-TZVPD single points by PySCF 2.15.1, in SMD water unless another continuum is named, on B3LYP-D4's structures, which a learned potential proposed, and with B3LYP-D4's vibrations. Any CCSD(T) is Psi4 1.11's DLPNO, with MP2's correction to the basis limit and ωB97M-V's solvation. The separate reactants are the cluster alone, and the etchant with its waters, each at 1 mol/L but for water, which is pure. Every method's barrier is along the path whose top is the lowest found by ωB97M-V, though it may start from a minimum beside that path, and every method's highest free energy is on that same path, which needn't be the lowest by the other methods. These calculations missed their check against measurements. ωB97M-V's barriers are 13 kJ/mol (17%) off on average for molecules in water, and order 49 of 53 clearly different pairs rightly, but its differences are about as far off as the measured ones are large. Against films' etch rates it's 27 kJ/mol (30%) off for Si, Ge and their compounds, and 44 (54%) too low for metals' oxides. It orders only 24 of 35 clear pairs of films rightly, and wrongly makes nitride faster than silica in dilute HF, and Ge slower than Si in H₂O₂.", "Water's own path also runs in such a bath, so a barrier above water's doesn't mean that this etchant slows the step."], "members": [{"member": "Si(OH)₃–NHSiH₃", "ωB97M-V": 68.1, "PBE0-D3(BJ)": 58.9, "r²SCAN-D4": 51.2, "LC-ωPBE-D3(BJ)": 62.8, "ωB97M-V in C-PCM": 67.1}, {"member": "SiF₃–NHSiH₃", "ωB97M-V": 22.8, "PBE0-D3(BJ)": 21.6, "r²SCAN-D4": 19.9, "LC-ωPBE-D3(BJ)": 22.5, "ωB97M-V in C-PCM": 24.1}], "agreement": {"margin": 4.0, "all methods": {"on_each_member's_sign": {"agree": 2, "disagree": 0}, "on_each_pair's_order": {"agree": 1, "disagree": 0}}, "PBE0-D3(BJ) against ωB97M-V": {"on_each_member's_sign": {"agree": 2, "disagree": 0}, "on_each_pair's_order": {"agree": 1, "disagree": 0}, "mean_difference": -5.2, "mean_absolute_difference_as_percent_of_the_mean_size": 11.4, "mean_absolute_difference_in_changes_between_members_as_percent_of_their_mean_size": 17.7}, "r²SCAN-D4 against ωB97M-V": {"on_each_member's_sign": {"agree": 2, "disagree": 0}, "on_each_pair's_order": {"agree": 1, "disagree": 0}, "mean_difference": -9.9, "mean_absolute_difference_as_percent_of_the_mean_size": 21.8, "mean_absolute_difference_in_changes_between_members_as_percent_of_their_mean_size": 30.9}, "LC-ωPBE-D3(BJ) against ωB97M-V": {"on_each_member's_sign": {"agree": 2, "disagree": 0}, "on_each_pair's_order": {"agree": 1, "disagree": 0}, "mean_difference": -2.8, "mean_absolute_difference_as_percent_of_the_mean_size": 6.2, "mean_absolute_difference_in_changes_between_members_as_percent_of_their_mean_size": 11.0}, "ωB97M-V in C-PCM against ωB97M-V": {"on_each_member's_sign": {"agree": 2, "disagree": 0}, "on_each_pair's_order": {"agree": 1, "disagree": 0}, "mean_difference": 0.15, "mean_absolute_difference_as_percent_of_the_mean_size": 2.5, "mean_absolute_difference_in_changes_between_members_as_percent_of_their_mean_size": 5.1}}}]}